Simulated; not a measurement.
{"formula": "Ca6PtO8", "space_group": "Fm-3m", "property": "phonon spectrum", "method": {"name": "harmonic phonons by finite displacements in r²SCAN", "program": "The DFT code for the forces and phonopy 4.13 for the interpolation, with our own scripts for the force constants and sums", "known_error": "In our tests of r²SCAN on insulators without moments, the highest optical frequency at Γ, without any longitudinal shift, was typically 1.3% from the measured one (91 crystals) and the entropy at 298 K 1.2% (62), with nine in ten within about 6 and 4%, but one soft polar mode was 30% too low."}, "notes": ["The force constants are from frozen waves at 3 distinct wavevectors, on a superlattice that is at least 13 Å across.", "The LO–TO splitting is from Born charges and ε∞ found by perturbation theory with r²SCAN.", "The optical frequencies at Γ are without the shift of the longitudinal modes.", "The sums over the modes are given whether or not the crystal survives to each temperature, and leave out anharmonicity and thermal expansion.", "An instability between the calculated wavevectors could be missed, as could a weak one to a uniform strain.", "The Debye temperature is that of a Debye spectrum with the same mean frequency, and can lie far from the usual one, which rests on the sound waves.", "The dispersion's lines are in the reciprocal axes of the conventional cell, and run from Γ up to the wave that doubles the primitive cell. A point with * is interpolated, which is least sure for the lowest branches, and can make a real mode imaginary. At ζ = 0 the longitudinal modes have their shift for that direction.", "The values leave out spin–orbit coupling.", "The remaining notes are on the crystal's structure and ground state.", "In our tests on compounds of Rh, Ir, Pd, Pt or Au with oxygen or a halogen, the gap in r²SCAN was typically 30 to 50% narrower than HSE06's, which may itself be too wide.", "With spin–orbit coupling a gap in r²SCAN is usually too narrow, so it needn't be nearer the real one than the gap without."], "structure": {"cell": {"a": 9.444}, "sites": [["Ca", "24d", 0, 0.25, 0.25], ["Pt", "4a", 0, 0, 0], ["O", "8c", 0.25, 0.25, 0.25], ["O", "24e", 0.2206, 0, 0]], "relaxed_in": "r²SCAN", "starting_structure": "a guess, made by putting other elements into another crystal's structure, and relaxing or resizing it with learned potentials"}, "values": {"has_imaginary_modes": false, "highest_frequency_cm-1": 582, "optical_frequencies_at_gamma_cm-1": [145, 145, 145, 148, 148, 148, 180, 180, 180, 207, 207, 281, 281, 281, 303, 303, 303, 335, 335, 335, 342, 342, 342, 345, 345, 345, 382, 382, 382, 399, 402, 402, 402, 452, 452, 452, 475, 475, 486, 486, 486, 527], "highest_longitudinal_frequency_at_gamma_cm-1": 582, "frequencies_at_zone_boundary_cm-1": {"L": [91, 91, 130, 141, 145, 145, 154, 154, 181, 223, 223, 224, 231, 231, 249, 260, 260, 268, 268, 326, 328, 332, 332, 339, 350, 350, 351, 351, 370, 372, 389, 398, 398, 411, 411, 430, 440, 440, 460, 460, 482, 482, 505, 544, 563], "X": [104, 104, 111, 111, 134, 151, 189, 189, 199, 199, 206, 230, 232, 232, 235, 258, 273, 273, 282, 322, 323, 323, 329, 334, 353, 353, 359, 365, 365, 384, 384, 389, 389, 409, 416, 419, 419, 445, 468, 473, 499, 499, 510, 511, 531]}, "dispersion_cm-1": {"(ζ, 0, 0)": {"ζ = 0": [0, 0, 0, 145, 145, 145, 148, 148, 162, 180, 180, 180, 207, 207, 281, 281, 284, 303, 303, 304, 335, 335, 335, 342, 342, 345, 345, 345, 382, 382, 382, 395, 399, 402, 402, 417, 452, 452, 475, 475, 486, 486, 486, 527, 582], "ζ = 1/2*": [63, 63, 103, 137, 137, 149, 163, 163, 190, 190, 197, 204, 207, 220, 258, 258, 290, 290, 300, 311, 328, 328, 335, 347, 347, 349, 353, 353, 364, 383, 383, 400, 401, 401, 409, 419, 434, 434, 474, 479, 484, 496, 496, 528, 564], "ζ = 1": [104, 104, 111, 111, 134, 151, 189, 189, 199, 199, 206, 230, 232, 232, 235, 258, 273, 273, 282, 322, 323, 323, 329, 334, 353, 353, 359, 365, 365, 384, 384, 389, 389, 409, 416, 419, 419, 445, 468, 473, 499, 499, 510, 511, 531]}, "(ζ, ζ, 0)": {"ζ = 0": [0, 0, 0, 145, 145, 145, 148, 148, 162, 180, 180, 180, 207, 207, 281, 281, 284, 303, 303, 304, 335, 335, 335, 342, 342, 345, 345, 345, 382, 382, 382, 395, 399, 402, 402, 417, 452, 452, 475, 475, 486, 486, 486, 527, 582], "ζ = 1/2*": [90, 91, 119, 142, 149, 153, 158, 171, 185, 190, 194, 203, 239, 242, 248, 266, 273, 278, 280, 319, 328, 329, 331, 339, 346, 355, 358, 358, 360, 377, 385, 393, 397, 409, 418, 422, 432, 449, 453, 472, 484, 488, 509, 531, 558], "ζ = 1": [104, 104, 111, 111, 134, 151, 189, 189, 199, 199, 206, 230, 232, 232, 235, 258, 273, 273, 282, 322, 323, 323, 329, 334, 353, 353, 359, 365, 365, 384, 384, 389, 389, 409, 416, 419, 419, 445, 468, 473, 499, 499, 510, 511, 531]}, "(ζ, ζ, ζ)": {"ζ = 0": [0, 0, 0, 145, 145, 145, 148, 148, 162, 180, 180, 180, 207, 207, 281, 281, 284, 303, 303, 304, 335, 335, 335, 342, 342, 345, 345, 345, 382, 382, 382, 395, 399, 402, 402, 417, 452, 452, 475, 475, 486, 486, 486, 527, 582], "ζ = 1/4*": [60, 60, 92, 143, 148, 148, 153, 153, 180, 183, 196, 196, 215, 215, 273, 273, 278, 291, 291, 312, 332, 332, 332, 346, 346, 350, 350, 352, 371, 386, 388, 390, 390, 408, 408, 420, 438, 438, 476, 476, 482, 482, 503, 531, 575], "ζ = 1/2": [91, 91, 130, 141, 145, 145, 154, 154, 181, 223, 223, 224, 231, 231, 249, 260, 260, 268, 268, 326, 328, 332, 332, 339, 350, 350, 351, 351, 370, 372, 389, 398, 398, 411, 411, 430, 440, 440, 460, 460, 482, 482, 505, 544, 563]}}, "density_of_states": {"bin_width_cm-1": 40, "percent_of_modes": [0, 1, 4, 10, 8, 7, 9, 5, 17, 12, 9, 7, 7, 4, 1]}, "mean_frequency_cm-1": 317, "mean_frequency_by_element_cm-1": {"Ca": 238, "Pt": 174, "O": 394}, "debye_temperature_of_the_mean_frequency_K": 608, "widest_gap_cm-1": 0, "zero_point_energy_meV_per_atom": 58.9, "vibrational_free_energy_meV_per_atom": {"50 K": 59, "100 K": 58, "200 K": 50, "298 K": 34, "600 K": -54, "1000 K": -226}, "vibrational_entropy_J_per_K_mol_atoms": {"50 K": 0.7, "100 K": 3.8, "200 K": 12.0, "298 K": 19.4, "600 K": 34.9, "1000 K": 47.2}, "isochoric_heat_capacity_J_per_K_mol_atoms": {"50 K": 2.0, "100 K": 7.5, "200 K": 16.3, "298 K": 20.3, "600 K": 23.6, "1000 K": 24.5}, "isochoric_specific_heat_at_298_K_J_per_g_K": 0.539, "mean_on_site_force_constant_N_per_m": {"Ca": 151, "Pt": 538, "O": 154}, "rms_displacement_along_one_axis_at_298_K_Å": {"Ca": 0.073, "Pt": 0.056, "O": 0.075}, "rms_displacement_along_one_axis_at_0_K_Å": {"Ca": 0.045, "Pt": 0.026, "O": 0.055}}, "ground_state": {"method": "r²SCAN", "program": "dft", "energy_above_hull_meV_per_atom": 0, "magnetic_order": "none"}, "notes_on_the_results": {"notes": ["The zone's boundary is listed only where a wave doubles the cell. The softest mode there has 60% of its kinetic energy on Pt, 22% on Ca and 18% on O, and moves the atoms mostly across the wavevector. Pt moves furthest.", "The spectrum has no gap wider than 6 cm⁻¹."]}, "run_times": {"this_property": ["r²SCAN single point (15 atoms, 128 k-points): 10 s on 4 vCPUs (AMD EPYC).", "r²SCAN single point, 17 runs: from 11 s (15 atoms, 128 k-points) to 33 s (30 atoms, 64 k-points) on 16 vCPUs, summing to 5.8 min.", "r²SCAN DFPT permittivity and Born charges with their ground state (15 atoms, 4×4×4 k-mesh, further k-points of its own for the field's response): 12 s on 16 vCPUs (AMD EPYC).", "phonopy, phonon spectrum and thermal properties from given force constants (15 atoms): 6 s on 4 vCPUs (Intel Xeon).", "phonopy, phonon density of states from given force constants (15 atoms): 4 s on 4 vCPUs (Intel Xeon).", "phonopy, phonon dispersion from given force constants (15 atoms): 2 s on 4 vCPUs (Intel Xeon).", "Together these used 97 vCPU-minutes."]}}